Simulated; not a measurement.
{"series": "Thermal ALD on θ-CuAl₂(101) with AlI3 and then H2", "what_changes": "the metal's precursor", "about": "These values are gathered from the members' own records, and the series may have further members that aren't given here. A pair of members is compared in the methods that have both. The methods disagree on it if two put it in opposite orders, each by more than any stated margin, and it's otherwise too close to tell if one is within that margin. Signs are counted likewise. A percentage is null where the mean size is within the margin. Agreement between methods doesn't show that they're right.", "quantities": [{"quantity": "the lowest temperature at which the precursor by itself goes on depositing its metal, or a carbide, nitride, oxide or phosphide of it, in K", "methods_and_checks": ["Our own mean-field simulations of thermal ALD on one face of the film, every 25 °C from 50 to 650 °C, with rate constants from plane-wave DFT: rev-vdW-DF2's structures and vibrations, and each functional's single points. Doses are 10 Pa of the precursor for 2 s and 100 Pa of each co-reactant for 10 s. optB88-vdW is close kin to rev-vdW-DF2, and RPBE has no dispersion, which can give a molecule a false barrier to landing. The model has only the film's own surface and buries free carbon only where a quantity says so, so it can miss the decomposition that ends a real window. It assumes that by-products never return, so that an uphill cycle can run, that a dose of Si or B limits itself, and that just one layer of a compound film can react in a cycle, and mixes freely. It also assumes that H and a co-reactant's own species don't crowd the precursor's, though in DFT's layers they do. Many windows rest on that, so a note gives rev-vdW-DF2's value with shared crowding where it differs. Each cycle has its own list of steps, whose choice can change a carbon-bearing precursor's growth hundreds of times, and decide whether there is any. A full layer can jam, since a step's products need their whole size in it, which can give a false lack of growth. Growth can be very sensitive to those sizes: making one residue 7% smaller cut one cycle's a hundredfold, and giving fragments that differ only in H their own sizes, in place of one, moved some onsets by over 200 K, in several functionals alike. Growth counts as the film's where it's near its composition, the precursor doesn't go on depositing with its residues, and no one foreign solid stays favoured, with over one atom a nm² of its foreign elements on the face, through all the doses (in unlimited growth, the precursor's) of the last cycle, or of most of the last ones where they swing. One usually is after some dose, so a real film may be impure. Growth doesn't count as self-limited where a longer dose of the precursor, or of a co-reactant with Al or Zn, was found to raise the deposit steeply, to several layers. All four functionals put every checked deposition from a halide, a carbonyl or RuO4 too far uphill, by about half of its enthalpy's mean size, so a lack of growth, or etching, may be false even where they agree. This model missed our pass mark against published processes (70% of each outcome right, and temperatures within 50 K, better than guessing their median and 75% in order). So did an earlier version, whose cases guided its changes. It ran at its own doses, on flat faces, and is fitted to no case, but wasn't built blind to any. Growth counted, self-limited or not, at any temperature that the paper tried, unless one foreign solid stayed favoured. The figures are rev-vdW-DF2's. Its new cases are too few for a pass. Of 6 processes that grew the metal, it grew it in 3, but all of those are just old cases with one more dose. In 6 that grew an oxide or a nitride, it grew no metal, but nothing else either. For 7 precursors, its temperatures of decomposition were a mean 219 K from the published ones (42% of the absolute temperature; +162 K with its sign), or 120 K (23%; +40 K) if their carbon can become graphite, against 85 K for guessing their median. Many of the published ones are only upper bounds, and one is disputed. On the old cases, which are no test of the changes, it grew the metal in 19 of the 24 that did (RPBE in 4, and rev-vdW-DF2 in 2 if every adsorbate crowds every other), and wrongly in 3 of the 11 that didn't. It was off by 78 K (16%; +58 K) in 18 lowest reported temperatures of growth, against 47 K for guessing, and by 267 K (50%; +255 K) in 8 of decomposition, or 126 K (24%; +37 K) with graphite, against 86 K. Temperatures outside 50 to 650 °C count as those ends, and without graphite 9 of the 15 precursors didn't decompose below 650 °C. Most of the processes that grew the metal burn the ligands of Ru, Rh or Ir, and none confirms the model's growth from a chloride, or of a silicide or an aluminide. The model also missed our pass mark on published processes for Co, Cu, Ni, Pt, W and four nitrides, with no silicide or aluminide among them. They were listed beforehand, but the model was then changed after runs on closely related cycles, and a few weren't calculated. In rev-vdW-DF2 it grew the metal in 13 of 15 that did (7 if every adsorbate crowds every other, and 4 in RPBE), though two of those were only a Cu precursor's own decomposition. The count stayed at 13 until more of nitrogen's steps were added, which made it 14, but that came after these results had been seen, so the gain is no test. It grew the metal in just 2 of 12 more that had been set aside as poorer tests. It grew a conducting nitride in 2 of 10 that did, and only from 450 °C. Of 28 that gave an oxide, another nitride or nothing, it wrongly grew the conductor in 11 (4 with that crowding), and nothing in 14. With O₂ or O₃ as the only co-reactant, all 12 processes of Co, Cu, Ni and W really gave oxides, but it gave the metal in 7. It was off by a mean 122 K (23% of the absolute temperature; +89 K with its sign) in 11 lowest reported temperatures of growth, most of all on the nitrides, against 79 K for guessing their median. In 11 temperatures of decomposition, many only bounds and none on Cu or Ni, it was off by 264 K (51%; +264 K), or 135 K (26%; +84 K) with graphite, against 66 K. Those figures count as 650 °C the 2 that didn't grow below that, and the 7 that didn't decompose (1 with graphite)."], "members": [{"member": "Cu(P(CH3)3)(acac)", "note": "With shared crowding, 923 K. Any metal from the precursor by itself grows at this compound face's rates, though it would soon cover the face, so such growth may be false. As the precursor lands, a ligand already lets go of much of its hold on the metal, so its binding includes that, and its first barriers aren't those of the whole molecule. Whether a search finds such a form is partly chance, and can make similar precursors' binding differ by over 2 eV. The precursor's carbon has no sink in the model's main runs, so any that stays shuts the face, and limits the growth by assumption. A lack of deposition by the precursor alone, or a window's upper end, is therefore no sign that it's stable. In the other limit, if its carbon can also become graphite with no barrier, which may be too easy, the precursor alone still stops up to 650 °C in rev-vdW-DF2. Other residues, or fragments that don't reach bare C, can still shut the face, so that is no sign of stability either. Near or below the simulated amounts of Cu* and O*, DFT's layers rebuild the face or react, so their saturation is unsure, and a real face may go on reacting.", "rev-vdW-DF2": 848.0, "r²SCAN+rVV10": 923.0, "optB88-vdW": 873.0, "RPBE": 873.0}, {"member": "Cu(P(CH3)3)Cp", "note": "No temperature can be given in rev-vdW-DF2, r²SCAN+rVV10, optB88-vdW and RPBE. As the precursor lands, a ligand already lets go of much of its hold on the metal, so its binding includes that, and its first barriers aren't those of the whole molecule. Whether a search finds such a form is partly chance, and can make similar precursors' binding differ by over 2 eV. The precursor's carbon has no sink in the model's main runs, so any that stays shuts the face, and limits the growth by assumption. A lack of deposition by the precursor alone, or a window's upper end, is therefore no sign that it's stable. In the other limit, if its carbon can also become graphite with no barrier, which may be too easy, the precursor alone first goes on depositing at 350 °C in rev-vdW-DF2. Only bare C atoms and chains become graphite, so any other fragments can jam the face, and delay that by over 100 K. Near or below the simulated amounts of Cu*, DFT's layers rebuild the face or react, so their saturation is unsure, and a real face may go on reacting."}, {"member": "Cu(acac)2", "note": "No temperature can be given in r²SCAN+rVV10. With shared crowding, none. Any metal from the precursor by itself grows at this compound face's rates, though it would soon cover the face, so such growth may be false. As the precursor lands, a ligand already lets go of much of its hold on the metal, so its binding includes that, and its first barriers aren't those of the whole molecule. Whether a search finds such a form is partly chance, and can make similar precursors' binding differ by over 2 eV. The precursor's carbon has no sink in the model's main runs, so any that stays shuts the face, and limits the growth by assumption. A lack of deposition by the precursor alone, or a window's upper end, is therefore no sign that it's stable. In the other limit, if its carbon can also become graphite with no barrier, which may be too easy, the precursor alone still stops up to 650 °C in rev-vdW-DF2. Other residues, or fragments that don't reach bare C, can still shut the face, so that is no sign of stability either. Near or below the simulated amounts of Cu* and O*, DFT's layers rebuild the face or react, so their saturation is unsure, and a real face may go on reacting.", "rev-vdW-DF2": 873.0, "optB88-vdW": 898.0, "RPBE": 873.0}, {"member": "Cu(dmap)2", "note": "No temperature can be given in rev-vdW-DF2, r²SCAN+rVV10, optB88-vdW and RPBE. As the precursor lands, a ligand already lets go of much of its hold on the metal, so its binding includes that, and its first barriers aren't those of the whole molecule. Whether a search finds such a form is partly chance, and can make similar precursors' binding differ by over 2 eV. The precursor's carbon has no sink in the model's main runs, so any that stays shuts the face, and limits the growth by assumption. A lack of deposition by the precursor alone, or a window's upper end, is therefore no sign that it's stable. In the other limit, if its carbon can also become graphite with no barrier, which may be too easy, the precursor alone still stops up to 650 °C in rev-vdW-DF2. Other residues, or fragments that don't reach bare C, can still shut the face, so that is no sign of stability either. Near or below the simulated amounts of Cu*, dmap* and O*, DFT's layers rebuild the face or react, so their saturation is unsure, and a real face may go on reacting."}, {"member": "Cu(hfac)(cod)", "note": "No temperature can be given in rev-vdW-DF2, r²SCAN+rVV10, optB88-vdW and RPBE. As the precursor lands, a ligand already lets go of much of its hold on the metal, so its binding includes that, and its first barriers aren't those of the whole molecule. Whether a search finds such a form is partly chance, and can make similar precursors' binding differ by over 2 eV. The precursor's carbon has no sink in the model's main runs, so any that stays shuts the face, and limits the growth by assumption. A lack of deposition by the precursor alone, or a window's upper end, is therefore no sign that it's stable. In the other limit, if its carbon can also become graphite with no barrier, which may be too easy, the precursor alone still stops up to 650 °C in rev-vdW-DF2. Other residues, or fragments that don't reach bare C, can still shut the face, so that is no sign of stability either. Near or below the simulated amounts of Cu*, F* and O*, DFT's layers rebuild the face or react, so their saturation is unsure, and a real face may go on reacting."}, {"member": "Cu(hfac)(vtms)", "note": "No temperature can be given in rev-vdW-DF2, r²SCAN+rVV10, optB88-vdW and RPBE. As the precursor lands, a ligand already lets go of much of its hold on the metal, so its binding includes that, and its first barriers aren't those of the whole molecule. Whether a search finds such a form is partly chance, and can make similar precursors' binding differ by over 2 eV. The precursor's carbon has no sink in the model's main runs, so any that stays shuts the face, and limits the growth by assumption. A lack of deposition by the precursor alone, or a window's upper end, is therefore no sign that it's stable. In the other limit, if its carbon can also become graphite with no barrier, which may be too easy, the precursor alone still stops up to 650 °C in rev-vdW-DF2. Other residues, or fragments that don't reach bare C, can still shut the face, so that is no sign of stability either. Near or below the simulated amounts of Cu*, F* and O*, DFT's layers rebuild the face or react, so their saturation is unsure, and a real face may go on reacting."}, {"member": "Cu(hfac)2", "note": "No temperature can be given in rev-vdW-DF2, r²SCAN+rVV10, optB88-vdW and RPBE. As the precursor lands, a ligand already lets go of much of its hold on the metal, so its binding includes that, and its first barriers aren't those of the whole molecule. Whether a search finds such a form is partly chance, and can make similar precursors' binding differ by over 2 eV. The precursor's carbon has no sink in the model's main runs, so any that stays shuts the face, and limits the growth by assumption. A lack of deposition by the precursor alone, or a window's upper end, is therefore no sign that it's stable. In the other limit, if its carbon can also become graphite with no barrier, which may be too easy, the precursor alone still stops up to 650 °C in rev-vdW-DF2. Other residues, or fragments that don't reach bare C, can still shut the face, so that is no sign of stability either. Near or below the simulated amounts of Cu*, F* and O*, DFT's layers rebuild the face or react, so their saturation is unsure, and a real face may go on reacting."}, {"member": "[Cu(Me-amd)]2", "note": "With shared crowding, 523 K. Any metal from the precursor by itself grows at this compound face's rates, though it would soon cover the face, so such growth may be false. As the precursor lands, a ligand already lets go of much of its hold on the metal, so its binding includes that, and its first barriers aren't those of the whole molecule. Whether a search finds such a form is partly chance, and can make similar precursors' binding differ by over 2 eV. The precursor's carbon has no sink in the model's main runs, so any that stays shuts the face, and limits the growth by assumption. A lack of deposition by the precursor alone, or a window's upper end, is therefore no sign that it's stable. In the other limit, if its carbon can also become graphite with no barrier, which may be too easy, the precursor alone first goes on depositing at 400 °C in rev-vdW-DF2. Only bare C atoms and chains become graphite, so any other fragments can jam the face, and delay that by over 100 K. Near or below the simulated amounts of Cu*, Me-amd*, C* and N*, DFT's layers rebuild the face or react, so their saturation is unsure, and a real face may go on reacting.", "rev-vdW-DF2": 673.0, "r²SCAN+rVV10": 723.0, "optB88-vdW": 423.0, "RPBE": 523.0}, {"member": "[Cu(iPr-amd)]2", "note": "With shared crowding, 648 K. Any metal from the precursor by itself grows at this compound face's rates, though it would soon cover the face, so such growth may be false. At 325 °C in r²SCAN+rVV10 the deposit rises in step with the precursor's dose, though the precursor alone deposits almost nothing. That run has only the shared steps, and may crowd the precursor's own O, N or Si differently, so either result may be false. As the precursor lands, a ligand already lets go of much of its hold on the metal, so its binding includes that, and its first barriers aren't those of the whole molecule. Whether a search finds such a form is partly chance, and can make similar precursors' binding differ by over 2 eV. The precursor's carbon has no sink in the model's main runs, so any that stays shuts the face, and limits the growth by assumption. A lack of deposition by the precursor alone, or a window's upper end, is therefore no sign that it's stable. In the other limit, if its carbon can also become graphite with no barrier, which may be too easy, the precursor alone first goes on depositing at 400 °C in rev-vdW-DF2. Only bare C atoms and chains become graphite, so any other fragments can jam the face, and delay that by over 100 K. Near or below the simulated amounts of Cu*, C* and N*, DFT's layers rebuild the face or react, so their saturation is unsure, and a real face may go on reacting.", "rev-vdW-DF2": 598.0, "r²SCAN+rVV10": 498.0, "optB88-vdW": 623.0, "RPBE": 523.0}, {"member": "[CuCl]3", "note": "None up to 923 K in RPBE. For this halide the functionals may err downhill. rev-vdW-DF2's enthalpy of 1/4 [CuCl]4(g) → Cu(s) + 1/2 Cl2(g) at 25 °C is 0.72 eV, 28% under ωB97M-V's 1.00 (which uses the metal's measured sublimation), and optB88-vdW's is near it. So their growth, above all by the precursor alone, may be false or begin too cold. Any metal from the precursor by itself grows at this compound face's rates, though it would soon cover the face, so such growth may be false. In rev-vdW-DF2 CuCl's dose is over 10,000 times its vapour pressure at 50 °C, so it would probably just condense there. The model doesn't let it, so any growth there may be false. Near or below the simulated amounts of Cu* and Cl*, DFT's layers rebuild the face or react, so their saturation is unsure, and a real face may go on reacting.", "rev-vdW-DF2": 748.0, "r²SCAN+rVV10": 798.0, "optB88-vdW": 798.0}, {"member": "[CuI]3", "note": "Perhaps lower in rev-vdW-DF2 and r²SCAN+rVV10. For this halide the functionals may err downhill. rev-vdW-DF2's enthalpy of 1/4 [CuI]4(g) → Cu(s) + 1/2 I2(g) at 25 °C is 0.16 eV, 62% under ωB97M-V's 0.42 (which uses the metal's measured sublimation), and optB88-vdW's is near it. So their growth, above all by the precursor alone, may be false or begin too cold. Any metal from the precursor by itself grows at this compound face's rates, though it would soon cover the face, so such growth may be false. In rev-vdW-DF2 CuI's dose is over 10,000 times its vapour pressure at 50 to 175 °C, so it would probably just condense there. The model doesn't let it, so any growth there may be false. Near or below the simulated amounts of Cu* and I*, DFT's layers rebuild the face or react, so their saturation is unsure, and a real face may go on reacting.", "rev-vdW-DF2": 323.0, "r²SCAN+rVV10": 323.0, "optB88-vdW": 348.0, "RPBE": 498.0}], "agreement": {"margin": 25.0, "all methods but RPBE": {"on_each_member's_sign": {"agree": 6, "disagree": 0}, "on_each_pair's_order": {"agree": 13, "disagree": 1, "too_close_to_tell": 1}}, "all methods": {"on_each_member's_sign": {"agree": 6, "disagree": 0}, "on_each_pair's_order": {"agree": 11, "disagree": 1, "too_close_to_tell": 3}}, "optB88-vdW against rev-vdW-DF2": {"on_each_member's_sign": {"agree": 6, "disagree": 0}, "on_each_pair's_order": {"agree": 13, "disagree": 1, "too_close_to_tell": 1}, "mean_difference": -16.7, "mean_absolute_difference_as_percent_of_the_mean_size": 9.8, "mean_absolute_difference_in_changes_between_members_as_percent_of_their_mean_size": 42.0}, "r²SCAN+rVV10 against rev-vdW-DF2": {"on_each_member's_sign": {"agree": 5, "disagree": 0}, "on_each_pair's_order": {"agree": 10, "disagree": 0}, "mean_difference": 15.0, "mean_absolute_difference_as_percent_of_the_mean_size": 8.6, "mean_absolute_difference_in_changes_between_members_as_percent_of_their_mean_size": 33.3}, "RPBE against rev-vdW-DF2": {"on_each_member's_sign": {"agree": 5, "disagree": 0}, "on_each_pair's_order": {"agree": 6, "disagree": 0, "too_close_to_tell": 4}, "mean_difference": -5.0, "mean_absolute_difference_as_percent_of_the_mean_size": 12.8, "mean_absolute_difference_in_changes_between_members_as_percent_of_their_mean_size": 55.6}}}, {"quantity": "the lowest temperature at which one dose of the precursor by itself leaves a C atom a nm² in broken ligands, in K", "methods_and_checks": ["Our own mean-field simulations of thermal ALD on one face of the film, every 25 °C from 50 to 650 °C, with rate constants from plane-wave DFT: rev-vdW-DF2's structures and vibrations, and each functional's single points. Doses are 10 Pa of the precursor for 2 s and 100 Pa of each co-reactant for 10 s. optB88-vdW is close kin to rev-vdW-DF2, and RPBE has no dispersion, which can give a molecule a false barrier to landing. The model has only the film's own surface and buries free carbon only where a quantity says so, so it can miss the decomposition that ends a real window. It assumes that by-products never return, so that an uphill cycle can run, that a dose of Si or B limits itself, and that just one layer of a compound film can react in a cycle, and mixes freely. It also assumes that H and a co-reactant's own species don't crowd the precursor's, though in DFT's layers they do. Many windows rest on that, so a note gives rev-vdW-DF2's value with shared crowding where it differs. Each cycle has its own list of steps, whose choice can change a carbon-bearing precursor's growth hundreds of times, and decide whether there is any. A full layer can jam, since a step's products need their whole size in it, which can give a false lack of growth. Growth can be very sensitive to those sizes: making one residue 7% smaller cut one cycle's a hundredfold, and giving fragments that differ only in H their own sizes, in place of one, moved some onsets by over 200 K, in several functionals alike. Growth counts as the film's where it's near its composition, the precursor doesn't go on depositing with its residues, and no one foreign solid stays favoured, with over one atom a nm² of its foreign elements on the face, through all the doses (in unlimited growth, the precursor's) of the last cycle, or of most of the last ones where they swing. One usually is after some dose, so a real film may be impure. Growth doesn't count as self-limited where a longer dose of the precursor, or of a co-reactant with Al or Zn, was found to raise the deposit steeply, to several layers. All four functionals put every checked deposition from a halide, a carbonyl or RuO4 too far uphill, by about half of its enthalpy's mean size, so a lack of growth, or etching, may be false even where they agree. This model missed our pass mark against published processes (70% of each outcome right, and temperatures within 50 K, better than guessing their median and 75% in order). So did an earlier version, whose cases guided its changes. It ran at its own doses, on flat faces, and is fitted to no case, but wasn't built blind to any. Growth counted, self-limited or not, at any temperature that the paper tried, unless one foreign solid stayed favoured. The figures are rev-vdW-DF2's. Its new cases are too few for a pass. Of 6 processes that grew the metal, it grew it in 3, but all of those are just old cases with one more dose. In 6 that grew an oxide or a nitride, it grew no metal, but nothing else either. For 7 precursors, its temperatures of decomposition were a mean 219 K from the published ones (42% of the absolute temperature; +162 K with its sign), or 120 K (23%; +40 K) if their carbon can become graphite, against 85 K for guessing their median. Many of the published ones are only upper bounds, and one is disputed. On the old cases, which are no test of the changes, it grew the metal in 19 of the 24 that did (RPBE in 4, and rev-vdW-DF2 in 2 if every adsorbate crowds every other), and wrongly in 3 of the 11 that didn't. It was off by 78 K (16%; +58 K) in 18 lowest reported temperatures of growth, against 47 K for guessing, and by 267 K (50%; +255 K) in 8 of decomposition, or 126 K (24%; +37 K) with graphite, against 86 K. Temperatures outside 50 to 650 °C count as those ends, and without graphite 9 of the 15 precursors didn't decompose below 650 °C. Most of the processes that grew the metal burn the ligands of Ru, Rh or Ir, and none confirms the model's growth from a chloride, or of a silicide or an aluminide. The model also missed our pass mark on published processes for Co, Cu, Ni, Pt, W and four nitrides, with no silicide or aluminide among them. They were listed beforehand, but the model was then changed after runs on closely related cycles, and a few weren't calculated. In rev-vdW-DF2 it grew the metal in 13 of 15 that did (7 if every adsorbate crowds every other, and 4 in RPBE), though two of those were only a Cu precursor's own decomposition. The count stayed at 13 until more of nitrogen's steps were added, which made it 14, but that came after these results had been seen, so the gain is no test. It grew the metal in just 2 of 12 more that had been set aside as poorer tests. It grew a conducting nitride in 2 of 10 that did, and only from 450 °C. Of 28 that gave an oxide, another nitride or nothing, it wrongly grew the conductor in 11 (4 with that crowding), and nothing in 14. With O₂ or O₃ as the only co-reactant, all 12 processes of Co, Cu, Ni and W really gave oxides, but it gave the metal in 7. It was off by a mean 122 K (23% of the absolute temperature; +89 K with its sign) in 11 lowest reported temperatures of growth, most of all on the nitrides, against 79 K for guessing their median. In 11 temperatures of decomposition, many only bounds and none on Cu or Ni, it was off by 264 K (51%; +264 K), or 135 K (26%; +84 K) with graphite, against 66 K. Those figures count as 650 °C the 2 that didn't grow below that, and the 7 that didn't decompose (1 with graphite)."], "members": [{"member": "Cu(P(CH3)3)(acac)", "note": "Perhaps lower in rev-vdW-DF2, r²SCAN+rVV10 and optB88-vdW. Any metal from the precursor by itself grows at this compound face's rates, though it would soon cover the face, so such growth may be false. As the precursor lands, a ligand already lets go of much of its hold on the metal, so its binding includes that, and its first barriers aren't those of the whole molecule. Whether a search finds such a form is partly chance, and can make similar precursors' binding differ by over 2 eV. The precursor's carbon has no sink in the model's main runs, so any that stays shuts the face, and limits the growth by assumption. A lack of deposition by the precursor alone, or a window's upper end, is therefore no sign that it's stable. In the other limit, if its carbon can also become graphite with no barrier, which may be too easy, the precursor alone still stops up to 650 °C in rev-vdW-DF2. Other residues, or fragments that don't reach bare C, can still shut the face, so that is no sign of stability either. Near or below the simulated amounts of Cu* and O*, DFT's layers rebuild the face or react, so their saturation is unsure, and a real face may go on reacting.", "rev-vdW-DF2": 323.0, "r²SCAN+rVV10": 323.0, "optB88-vdW": 323.0, "RPBE": 373.0}, {"member": "Cu(P(CH3)3)Cp", "note": "As the precursor lands, a ligand already lets go of much of its hold on the metal, so its binding includes that, and its first barriers aren't those of the whole molecule. Whether a search finds such a form is partly chance, and can make similar precursors' binding differ by over 2 eV. The precursor's carbon has no sink in the model's main runs, so any that stays shuts the face, and limits the growth by assumption. A lack of deposition by the precursor alone, or a window's upper end, is therefore no sign that it's stable. In the other limit, if its carbon can also become graphite with no barrier, which may be too easy, the precursor alone first goes on depositing at 350 °C in rev-vdW-DF2. Only bare C atoms and chains become graphite, so any other fragments can jam the face, and delay that by over 100 K. Near or below the simulated amounts of Cu*, DFT's layers rebuild the face or react, so their saturation is unsure, and a real face may go on reacting.", "rev-vdW-DF2": 448.0, "r²SCAN+rVV10": 448.0, "optB88-vdW": 473.0, "RPBE": 448.0}, {"member": "Cu(acac)2", "note": "Perhaps lower in rev-vdW-DF2, r²SCAN+rVV10 and optB88-vdW. Any metal from the precursor by itself grows at this compound face's rates, though it would soon cover the face, so such growth may be false. As the precursor lands, a ligand already lets go of much of its hold on the metal, so its binding includes that, and its first barriers aren't those of the whole molecule. Whether a search finds such a form is partly chance, and can make similar precursors' binding differ by over 2 eV. The precursor's carbon has no sink in the model's main runs, so any that stays shuts the face, and limits the growth by assumption. A lack of deposition by the precursor alone, or a window's upper end, is therefore no sign that it's stable. In the other limit, if its carbon can also become graphite with no barrier, which may be too easy, the precursor alone still stops up to 650 °C in rev-vdW-DF2. Other residues, or fragments that don't reach bare C, can still shut the face, so that is no sign of stability either. Near or below the simulated amounts of Cu* and O*, DFT's layers rebuild the face or react, so their saturation is unsure, and a real face may go on reacting.", "rev-vdW-DF2": 323.0, "r²SCAN+rVV10": 323.0, "optB88-vdW": 323.0, "RPBE": 373.0}, {"member": "Cu(dmap)2", "note": "None up to 923 K in RPBE. With shared crowding, none. As the precursor lands, a ligand already lets go of much of its hold on the metal, so its binding includes that, and its first barriers aren't those of the whole molecule. Whether a search finds such a form is partly chance, and can make similar precursors' binding differ by over 2 eV. The precursor's carbon has no sink in the model's main runs, so any that stays shuts the face, and limits the growth by assumption. A lack of deposition by the precursor alone, or a window's upper end, is therefore no sign that it's stable. In the other limit, if its carbon can also become graphite with no barrier, which may be too easy, the precursor alone still stops up to 650 °C in rev-vdW-DF2. Other residues, or fragments that don't reach bare C, can still shut the face, so that is no sign of stability either. Near or below the simulated amounts of Cu*, dmap* and O*, DFT's layers rebuild the face or react, so their saturation is unsure, and a real face may go on reacting.", "rev-vdW-DF2": 423.0, "r²SCAN+rVV10": 423.0, "optB88-vdW": 398.0}, {"member": "Cu(hfac)(cod)", "note": "Perhaps lower in rev-vdW-DF2, r²SCAN+rVV10, optB88-vdW and RPBE. As the precursor lands, a ligand already lets go of much of its hold on the metal, so its binding includes that, and its first barriers aren't those of the whole molecule. Whether a search finds such a form is partly chance, and can make similar precursors' binding differ by over 2 eV. The precursor's carbon has no sink in the model's main runs, so any that stays shuts the face, and limits the growth by assumption. A lack of deposition by the precursor alone, or a window's upper end, is therefore no sign that it's stable. In the other limit, if its carbon can also become graphite with no barrier, which may be too easy, the precursor alone still stops up to 650 °C in rev-vdW-DF2. Other residues, or fragments that don't reach bare C, can still shut the face, so that is no sign of stability either. Near or below the simulated amounts of Cu*, F* and O*, DFT's layers rebuild the face or react, so their saturation is unsure, and a real face may go on reacting.", "rev-vdW-DF2": 323.0, "r²SCAN+rVV10": 323.0, "optB88-vdW": 323.0, "RPBE": 323.0}, {"member": "Cu(hfac)(vtms)", "note": "Perhaps lower in rev-vdW-DF2, r²SCAN+rVV10, optB88-vdW and RPBE. As the precursor lands, a ligand already lets go of much of its hold on the metal, so its binding includes that, and its first barriers aren't those of the whole molecule. Whether a search finds such a form is partly chance, and can make similar precursors' binding differ by over 2 eV. The precursor's carbon has no sink in the model's main runs, so any that stays shuts the face, and limits the growth by assumption. A lack of deposition by the precursor alone, or a window's upper end, is therefore no sign that it's stable. In the other limit, if its carbon can also become graphite with no barrier, which may be too easy, the precursor alone still stops up to 650 °C in rev-vdW-DF2. Other residues, or fragments that don't reach bare C, can still shut the face, so that is no sign of stability either. Near or below the simulated amounts of Cu*, F* and O*, DFT's layers rebuild the face or react, so their saturation is unsure, and a real face may go on reacting.", "rev-vdW-DF2": 323.0, "r²SCAN+rVV10": 323.0, "optB88-vdW": 323.0, "RPBE": 323.0}, {"member": "Cu(hfac)2", "note": "Perhaps lower in rev-vdW-DF2, r²SCAN+rVV10, optB88-vdW and RPBE. As the precursor lands, a ligand already lets go of much of its hold on the metal, so its binding includes that, and its first barriers aren't those of the whole molecule. Whether a search finds such a form is partly chance, and can make similar precursors' binding differ by over 2 eV. The precursor's carbon has no sink in the model's main runs, so any that stays shuts the face, and limits the growth by assumption. A lack of deposition by the precursor alone, or a window's upper end, is therefore no sign that it's stable. In the other limit, if its carbon can also become graphite with no barrier, which may be too easy, the precursor alone still stops up to 650 °C in rev-vdW-DF2. Other residues, or fragments that don't reach bare C, can still shut the face, so that is no sign of stability either. Near or below the simulated amounts of Cu*, F* and O*, DFT's layers rebuild the face or react, so their saturation is unsure, and a real face may go on reacting.", "rev-vdW-DF2": 323.0, "r²SCAN+rVV10": 323.0, "optB88-vdW": 323.0, "RPBE": 323.0}, {"member": "[Cu(Me-amd)]2", "note": "Any metal from the precursor by itself grows at this compound face's rates, though it would soon cover the face, so such growth may be false. As the precursor lands, a ligand already lets go of much of its hold on the metal, so its binding includes that, and its first barriers aren't those of the whole molecule. Whether a search finds such a form is partly chance, and can make similar precursors' binding differ by over 2 eV. The precursor's carbon has no sink in the model's main runs, so any that stays shuts the face, and limits the growth by assumption. A lack of deposition by the precursor alone, or a window's upper end, is therefore no sign that it's stable. In the other limit, if its carbon can also become graphite with no barrier, which may be too easy, the precursor alone first goes on depositing at 400 °C in rev-vdW-DF2. Only bare C atoms and chains become graphite, so any other fragments can jam the face, and delay that by over 100 K. Near or below the simulated amounts of Cu*, Me-amd*, C* and N*, DFT's layers rebuild the face or react, so their saturation is unsure, and a real face may go on reacting.", "rev-vdW-DF2": 398.0, "r²SCAN+rVV10": 373.0, "optB88-vdW": 398.0, "RPBE": 448.0}, {"member": "[Cu(iPr-amd)]2", "note": "With shared crowding, 498 K. Any metal from the precursor by itself grows at this compound face's rates, though it would soon cover the face, so such growth may be false. At 325 °C in r²SCAN+rVV10 the deposit rises in step with the precursor's dose, though the precursor alone deposits almost nothing. That run has only the shared steps, and may crowd the precursor's own O, N or Si differently, so either result may be false. As the precursor lands, a ligand already lets go of much of its hold on the metal, so its binding includes that, and its first barriers aren't those of the whole molecule. Whether a search finds such a form is partly chance, and can make similar precursors' binding differ by over 2 eV. The precursor's carbon has no sink in the model's main runs, so any that stays shuts the face, and limits the growth by assumption. A lack of deposition by the precursor alone, or a window's upper end, is therefore no sign that it's stable. In the other limit, if its carbon can also become graphite with no barrier, which may be too easy, the precursor alone first goes on depositing at 400 °C in rev-vdW-DF2. Only bare C atoms and chains become graphite, so any other fragments can jam the face, and delay that by over 100 K. Near or below the simulated amounts of Cu*, C* and N*, DFT's layers rebuild the face or react, so their saturation is unsure, and a real face may go on reacting.", "rev-vdW-DF2": 398.0, "r²SCAN+rVV10": 423.0, "optB88-vdW": 398.0, "RPBE": 448.0}], "agreement": {"margin": 25.0, "all methods but RPBE": {"on_each_member's_sign": {"agree": 9, "disagree": 0}, "on_each_pair's_order": {"agree": 21, "disagree": 0, "too_close_to_tell": 15}}, "all methods": {"on_each_member's_sign": {"agree": 9, "disagree": 0}, "on_each_pair's_order": {"agree": 20, "disagree": 0, "too_close_to_tell": 16}}, "r²SCAN+rVV10 against rev-vdW-DF2": {"on_each_member's_sign": {"agree": 9, "disagree": 0}, "on_each_pair's_order": {"agree": 21, "disagree": 0, "too_close_to_tell": 15}, "mean_difference": 0.0, "mean_absolute_difference_as_percent_of_the_mean_size": 1.5, "mean_absolute_difference_in_changes_between_members_as_percent_of_their_mean_size": 19.5}, "optB88-vdW against rev-vdW-DF2": {"on_each_member's_sign": {"agree": 9, "disagree": 0}, "on_each_pair's_order": {"agree": 22, "disagree": 0, "too_close_to_tell": 14}, "mean_difference": 0.0, "mean_absolute_difference_as_percent_of_the_mean_size": 1.5, "mean_absolute_difference_in_changes_between_members_as_percent_of_their_mean_size": 19.5}, "RPBE against rev-vdW-DF2": {"on_each_member's_sign": {"agree": 8, "disagree": 0}, "on_each_pair's_order": {"agree": 15, "disagree": 0, "too_close_to_tell": 13}, "mean_difference": 25.0, "mean_absolute_difference_as_percent_of_the_mean_size": 7.0, "mean_absolute_difference_in_changes_between_members_as_percent_of_their_mean_size": 54.2}}}, {"quantity": "the lowest temperature at which the precursor by itself goes on depositing if its carbon can also become graphite with no barrier, in K", "methods_and_checks": ["Our own mean-field simulations of thermal ALD on one face of the film, every 25 °C from 50 to 650 °C, with rate constants from plane-wave DFT: rev-vdW-DF2's structures and vibrations, and each functional's single points. Doses are 10 Pa of the precursor for 2 s and 100 Pa of each co-reactant for 10 s. optB88-vdW is close kin to rev-vdW-DF2, and RPBE has no dispersion, which can give a molecule a false barrier to landing. The model has only the film's own surface and buries free carbon only where a quantity says so, so it can miss the decomposition that ends a real window. It assumes that by-products never return, so that an uphill cycle can run, that a dose of Si or B limits itself, and that just one layer of a compound film can react in a cycle, and mixes freely. It also assumes that H and a co-reactant's own species don't crowd the precursor's, though in DFT's layers they do. Many windows rest on that, so a note gives rev-vdW-DF2's value with shared crowding where it differs. Each cycle has its own list of steps, whose choice can change a carbon-bearing precursor's growth hundreds of times, and decide whether there is any. A full layer can jam, since a step's products need their whole size in it, which can give a false lack of growth. Growth can be very sensitive to those sizes: making one residue 7% smaller cut one cycle's a hundredfold, and giving fragments that differ only in H their own sizes, in place of one, moved some onsets by over 200 K, in several functionals alike. Growth counts as the film's where it's near its composition, the precursor doesn't go on depositing with its residues, and no one foreign solid stays favoured, with over one atom a nm² of its foreign elements on the face, through all the doses (in unlimited growth, the precursor's) of the last cycle, or of most of the last ones where they swing. One usually is after some dose, so a real film may be impure. Growth doesn't count as self-limited where a longer dose of the precursor, or of a co-reactant with Al or Zn, was found to raise the deposit steeply, to several layers. All four functionals put every checked deposition from a halide, a carbonyl or RuO4 too far uphill, by about half of its enthalpy's mean size, so a lack of growth, or etching, may be false even where they agree. This model missed our pass mark against published processes (70% of each outcome right, and temperatures within 50 K, better than guessing their median and 75% in order). So did an earlier version, whose cases guided its changes. It ran at its own doses, on flat faces, and is fitted to no case, but wasn't built blind to any. Growth counted, self-limited or not, at any temperature that the paper tried, unless one foreign solid stayed favoured. The figures are rev-vdW-DF2's. Its new cases are too few for a pass. Of 6 processes that grew the metal, it grew it in 3, but all of those are just old cases with one more dose. In 6 that grew an oxide or a nitride, it grew no metal, but nothing else either. For 7 precursors, its temperatures of decomposition were a mean 219 K from the published ones (42% of the absolute temperature; +162 K with its sign), or 120 K (23%; +40 K) if their carbon can become graphite, against 85 K for guessing their median. Many of the published ones are only upper bounds, and one is disputed. On the old cases, which are no test of the changes, it grew the metal in 19 of the 24 that did (RPBE in 4, and rev-vdW-DF2 in 2 if every adsorbate crowds every other), and wrongly in 3 of the 11 that didn't. It was off by 78 K (16%; +58 K) in 18 lowest reported temperatures of growth, against 47 K for guessing, and by 267 K (50%; +255 K) in 8 of decomposition, or 126 K (24%; +37 K) with graphite, against 86 K. Temperatures outside 50 to 650 °C count as those ends, and without graphite 9 of the 15 precursors didn't decompose below 650 °C. Most of the processes that grew the metal burn the ligands of Ru, Rh or Ir, and none confirms the model's growth from a chloride, or of a silicide or an aluminide. The model also missed our pass mark on published processes for Co, Cu, Ni, Pt, W and four nitrides, with no silicide or aluminide among them. They were listed beforehand, but the model was then changed after runs on closely related cycles, and a few weren't calculated. In rev-vdW-DF2 it grew the metal in 13 of 15 that did (7 if every adsorbate crowds every other, and 4 in RPBE), though two of those were only a Cu precursor's own decomposition. The count stayed at 13 until more of nitrogen's steps were added, which made it 14, but that came after these results had been seen, so the gain is no test. It grew the metal in just 2 of 12 more that had been set aside as poorer tests. It grew a conducting nitride in 2 of 10 that did, and only from 450 °C. Of 28 that gave an oxide, another nitride or nothing, it wrongly grew the conductor in 11 (4 with that crowding), and nothing in 14. With O₂ or O₃ as the only co-reactant, all 12 processes of Co, Cu, Ni and W really gave oxides, but it gave the metal in 7. It was off by a mean 122 K (23% of the absolute temperature; +89 K with its sign) in 11 lowest reported temperatures of growth, most of all on the nitrides, against 79 K for guessing their median. In 11 temperatures of decomposition, many only bounds and none on Cu or Ni, it was off by 264 K (51%; +264 K), or 135 K (26%; +84 K) with graphite, against 66 K. Those figures count as 650 °C the 2 that didn't grow below that, and the 7 that didn't decompose (1 with graphite)."], "members": [{"member": "Cu(P(CH3)3)(acac)", "note": "No temperature can be given in rev-vdW-DF2, r²SCAN+rVV10, optB88-vdW and RPBE. Any metal from the precursor by itself grows at this compound face's rates, though it would soon cover the face, so such growth may be false. As the precursor lands, a ligand already lets go of much of its hold on the metal, so its binding includes that, and its first barriers aren't those of the whole molecule. Whether a search finds such a form is partly chance, and can make similar precursors' binding differ by over 2 eV. The precursor's carbon has no sink in the model's main runs, so any that stays shuts the face, and limits the growth by assumption. A lack of deposition by the precursor alone, or a window's upper end, is therefore no sign that it's stable. In the other limit, if its carbon can also become graphite with no barrier, which may be too easy, the precursor alone still stops up to 650 °C in rev-vdW-DF2. Other residues, or fragments that don't reach bare C, can still shut the face, so that is no sign of stability either. Near or below the simulated amounts of Cu* and O*, DFT's layers rebuild the face or react, so their saturation is unsure, and a real face may go on reacting."}, {"member": "Cu(P(CH3)3)Cp", "note": "With shared crowding, 648 K. As the precursor lands, a ligand already lets go of much of its hold on the metal, so its binding includes that, and its first barriers aren't those of the whole molecule. Whether a search finds such a form is partly chance, and can make similar precursors' binding differ by over 2 eV. The precursor's carbon has no sink in the model's main runs, so any that stays shuts the face, and limits the growth by assumption. A lack of deposition by the precursor alone, or a window's upper end, is therefore no sign that it's stable. In the other limit, if its carbon can also become graphite with no barrier, which may be too easy, the precursor alone first goes on depositing at 350 °C in rev-vdW-DF2. Only bare C atoms and chains become graphite, so any other fragments can jam the face, and delay that by over 100 K. Near or below the simulated amounts of Cu*, DFT's layers rebuild the face or react, so their saturation is unsure, and a real face may go on reacting.", "rev-vdW-DF2": 623.0, "r²SCAN+rVV10": 673.0, "optB88-vdW": 598.0, "RPBE": 648.0}, {"member": "Cu(acac)2", "note": "No temperature can be given in rev-vdW-DF2, r²SCAN+rVV10, optB88-vdW and RPBE. Any metal from the precursor by itself grows at this compound face's rates, though it would soon cover the face, so such growth may be false. As the precursor lands, a ligand already lets go of much of its hold on the metal, so its binding includes that, and its first barriers aren't those of the whole molecule. Whether a search finds such a form is partly chance, and can make similar precursors' binding differ by over 2 eV. The precursor's carbon has no sink in the model's main runs, so any that stays shuts the face, and limits the growth by assumption. A lack of deposition by the precursor alone, or a window's upper end, is therefore no sign that it's stable. In the other limit, if its carbon can also become graphite with no barrier, which may be too easy, the precursor alone still stops up to 650 °C in rev-vdW-DF2. Other residues, or fragments that don't reach bare C, can still shut the face, so that is no sign of stability either. Near or below the simulated amounts of Cu* and O*, DFT's layers rebuild the face or react, so their saturation is unsure, and a real face may go on reacting."}, {"member": "Cu(dmap)2", "note": "No temperature can be given in rev-vdW-DF2, r²SCAN+rVV10, optB88-vdW and RPBE. As the precursor lands, a ligand already lets go of much of its hold on the metal, so its binding includes that, and its first barriers aren't those of the whole molecule. Whether a search finds such a form is partly chance, and can make similar precursors' binding differ by over 2 eV. The precursor's carbon has no sink in the model's main runs, so any that stays shuts the face, and limits the growth by assumption. A lack of deposition by the precursor alone, or a window's upper end, is therefore no sign that it's stable. In the other limit, if its carbon can also become graphite with no barrier, which may be too easy, the precursor alone still stops up to 650 °C in rev-vdW-DF2. Other residues, or fragments that don't reach bare C, can still shut the face, so that is no sign of stability either. Near or below the simulated amounts of Cu*, dmap* and O*, DFT's layers rebuild the face or react, so their saturation is unsure, and a real face may go on reacting."}, {"member": "Cu(hfac)(cod)", "note": "No temperature can be given in rev-vdW-DF2, r²SCAN+rVV10, optB88-vdW and RPBE. As the precursor lands, a ligand already lets go of much of its hold on the metal, so its binding includes that, and its first barriers aren't those of the whole molecule. Whether a search finds such a form is partly chance, and can make similar precursors' binding differ by over 2 eV. The precursor's carbon has no sink in the model's main runs, so any that stays shuts the face, and limits the growth by assumption. A lack of deposition by the precursor alone, or a window's upper end, is therefore no sign that it's stable. In the other limit, if its carbon can also become graphite with no barrier, which may be too easy, the precursor alone still stops up to 650 °C in rev-vdW-DF2. Other residues, or fragments that don't reach bare C, can still shut the face, so that is no sign of stability either. Near or below the simulated amounts of Cu*, F* and O*, DFT's layers rebuild the face or react, so their saturation is unsure, and a real face may go on reacting."}, {"member": "Cu(hfac)(vtms)", "note": "No temperature can be given in rev-vdW-DF2, r²SCAN+rVV10, optB88-vdW and RPBE. As the precursor lands, a ligand already lets go of much of its hold on the metal, so its binding includes that, and its first barriers aren't those of the whole molecule. Whether a search finds such a form is partly chance, and can make similar precursors' binding differ by over 2 eV. The precursor's carbon has no sink in the model's main runs, so any that stays shuts the face, and limits the growth by assumption. A lack of deposition by the precursor alone, or a window's upper end, is therefore no sign that it's stable. In the other limit, if its carbon can also become graphite with no barrier, which may be too easy, the precursor alone still stops up to 650 °C in rev-vdW-DF2. Other residues, or fragments that don't reach bare C, can still shut the face, so that is no sign of stability either. Near or below the simulated amounts of Cu*, F* and O*, DFT's layers rebuild the face or react, so their saturation is unsure, and a real face may go on reacting."}, {"member": "Cu(hfac)2", "note": "No temperature can be given in rev-vdW-DF2, r²SCAN+rVV10, optB88-vdW and RPBE. As the precursor lands, a ligand already lets go of much of its hold on the metal, so its binding includes that, and its first barriers aren't those of the whole molecule. Whether a search finds such a form is partly chance, and can make similar precursors' binding differ by over 2 eV. The precursor's carbon has no sink in the model's main runs, so any that stays shuts the face, and limits the growth by assumption. A lack of deposition by the precursor alone, or a window's upper end, is therefore no sign that it's stable. In the other limit, if its carbon can also become graphite with no barrier, which may be too easy, the precursor alone still stops up to 650 °C in rev-vdW-DF2. Other residues, or fragments that don't reach bare C, can still shut the face, so that is no sign of stability either. Near or below the simulated amounts of Cu*, F* and O*, DFT's layers rebuild the face or react, so their saturation is unsure, and a real face may go on reacting."}, {"member": "[Cu(Me-amd)]2", "note": "With shared crowding, 523 K. Any metal from the precursor by itself grows at this compound face's rates, though it would soon cover the face, so such growth may be false. As the precursor lands, a ligand already lets go of much of its hold on the metal, so its binding includes that, and its first barriers aren't those of the whole molecule. Whether a search finds such a form is partly chance, and can make similar precursors' binding differ by over 2 eV. The precursor's carbon has no sink in the model's main runs, so any that stays shuts the face, and limits the growth by assumption. A lack of deposition by the precursor alone, or a window's upper end, is therefore no sign that it's stable. In the other limit, if its carbon can also become graphite with no barrier, which may be too easy, the precursor alone first goes on depositing at 400 °C in rev-vdW-DF2. Only bare C atoms and chains become graphite, so any other fragments can jam the face, and delay that by over 100 K. Near or below the simulated amounts of Cu*, Me-amd*, C* and N*, DFT's layers rebuild the face or react, so their saturation is unsure, and a real face may go on reacting.", "rev-vdW-DF2": 673.0, "r²SCAN+rVV10": 723.0, "optB88-vdW": 423.0, "RPBE": 523.0}, {"member": "[Cu(iPr-amd)]2", "note": "With shared crowding, 698 K. Any metal from the precursor by itself grows at this compound face's rates, though it would soon cover the face, so such growth may be false. At 325 °C in r²SCAN+rVV10 the deposit rises in step with the precursor's dose, though the precursor alone deposits almost nothing. That run has only the shared steps, and may crowd the precursor's own O, N or Si differently, so either result may be false. As the precursor lands, a ligand already lets go of much of its hold on the metal, so its binding includes that, and its first barriers aren't those of the whole molecule. Whether a search finds such a form is partly chance, and can make similar precursors' binding differ by over 2 eV. The precursor's carbon has no sink in the model's main runs, so any that stays shuts the face, and limits the growth by assumption. A lack of deposition by the precursor alone, or a window's upper end, is therefore no sign that it's stable. In the other limit, if its carbon can also become graphite with no barrier, which may be too easy, the precursor alone first goes on depositing at 400 °C in rev-vdW-DF2. Only bare C atoms and chains become graphite, so any other fragments can jam the face, and delay that by over 100 K. Near or below the simulated amounts of Cu*, C* and N*, DFT's layers rebuild the face or react, so their saturation is unsure, and a real face may go on reacting.", "rev-vdW-DF2": 673.0, "r²SCAN+rVV10": 498.0, "optB88-vdW": 723.0, "RPBE": 523.0}], "agreement": {"margin": 25.0, "all methods but RPBE": {"on_each_member's_sign": {"agree": 3, "disagree": 0}, "on_each_pair's_order": {"agree": 0, "disagree": 3}}, "all methods": {"on_each_member's_sign": {"agree": 3, "disagree": 0}, "on_each_pair's_order": {"agree": 0, "disagree": 3}}, "r²SCAN+rVV10 against rev-vdW-DF2": {"on_each_member's_sign": {"agree": 3, "disagree": 0}, "on_each_pair's_order": {"agree": 1, "disagree": 1, "too_close_to_tell": 1}, "mean_difference": -25.0, "mean_absolute_difference_as_percent_of_the_mean_size": 14.0, "mean_absolute_difference_in_changes_between_members_as_percent_of_their_mean_size": 450.0}, "optB88-vdW against rev-vdW-DF2": {"on_each_member's_sign": {"agree": 3, "disagree": 0}, "on_each_pair's_order": {"agree": 1, "disagree": 1, "too_close_to_tell": 1}, "mean_difference": -75.0, "mean_absolute_difference_as_percent_of_the_mean_size": 16.5, "mean_absolute_difference_in_changes_between_members_as_percent_of_their_mean_size": 600.0}, "RPBE against rev-vdW-DF2": {"on_each_member's_sign": {"agree": 3, "disagree": 0}, "on_each_pair's_order": {"agree": 0, "disagree": 2, "too_close_to_tell": 1}, "mean_difference": -91.7, "mean_absolute_difference_as_percent_of_the_mean_size": 16.5, "mean_absolute_difference_in_changes_between_members_as_percent_of_their_mean_size": 350.0}}}, {"quantity": "the width of the film's window of self-limited growth up to 400 °C, in K (25 for each temperature in it)", "methods_and_checks": ["Our own mean-field simulations of thermal ALD on one face of the film, every 25 °C from 50 to 650 °C, with rate constants from plane-wave DFT: rev-vdW-DF2's structures and vibrations, and each functional's single points. Doses are 10 Pa of the precursor for 2 s and 100 Pa of each co-reactant for 10 s. optB88-vdW is close kin to rev-vdW-DF2, and RPBE has no dispersion, which can give a molecule a false barrier to landing. The model has only the film's own surface and buries free carbon only where a quantity says so, so it can miss the decomposition that ends a real window. It assumes that by-products never return, so that an uphill cycle can run, that a dose of Si or B limits itself, and that just one layer of a compound film can react in a cycle, and mixes freely. It also assumes that H and a co-reactant's own species don't crowd the precursor's, though in DFT's layers they do. Many windows rest on that, so a note gives rev-vdW-DF2's value with shared crowding where it differs. Each cycle has its own list of steps, whose choice can change a carbon-bearing precursor's growth hundreds of times, and decide whether there is any. A full layer can jam, since a step's products need their whole size in it, which can give a false lack of growth. Growth can be very sensitive to those sizes: making one residue 7% smaller cut one cycle's a hundredfold, and giving fragments that differ only in H their own sizes, in place of one, moved some onsets by over 200 K, in several functionals alike. Growth counts as the film's where it's near its composition, the precursor doesn't go on depositing with its residues, and no one foreign solid stays favoured, with over one atom a nm² of its foreign elements on the face, through all the doses (in unlimited growth, the precursor's) of the last cycle, or of most of the last ones where they swing. One usually is after some dose, so a real film may be impure. Growth doesn't count as self-limited where a longer dose of the precursor, or of a co-reactant with Al or Zn, was found to raise the deposit steeply, to several layers. All four functionals put every checked deposition from a halide, a carbonyl or RuO4 too far uphill, by about half of its enthalpy's mean size, so a lack of growth, or etching, may be false even where they agree. This model missed our pass mark against published processes (70% of each outcome right, and temperatures within 50 K, better than guessing their median and 75% in order). So did an earlier version, whose cases guided its changes. It ran at its own doses, on flat faces, and is fitted to no case, but wasn't built blind to any. Growth counted, self-limited or not, at any temperature that the paper tried, unless one foreign solid stayed favoured. The figures are rev-vdW-DF2's. Its new cases are too few for a pass. Of 6 processes that grew the metal, it grew it in 3, but all of those are just old cases with one more dose. In 6 that grew an oxide or a nitride, it grew no metal, but nothing else either. For 7 precursors, its temperatures of decomposition were a mean 219 K from the published ones (42% of the absolute temperature; +162 K with its sign), or 120 K (23%; +40 K) if their carbon can become graphite, against 85 K for guessing their median. Many of the published ones are only upper bounds, and one is disputed. On the old cases, which are no test of the changes, it grew the metal in 19 of the 24 that did (RPBE in 4, and rev-vdW-DF2 in 2 if every adsorbate crowds every other), and wrongly in 3 of the 11 that didn't. It was off by 78 K (16%; +58 K) in 18 lowest reported temperatures of growth, against 47 K for guessing, and by 267 K (50%; +255 K) in 8 of decomposition, or 126 K (24%; +37 K) with graphite, against 86 K. Temperatures outside 50 to 650 °C count as those ends, and without graphite 9 of the 15 precursors didn't decompose below 650 °C. Most of the processes that grew the metal burn the ligands of Ru, Rh or Ir, and none confirms the model's growth from a chloride, or of a silicide or an aluminide. The model also missed our pass mark on published processes for Co, Cu, Ni, Pt, W and four nitrides, with no silicide or aluminide among them. They were listed beforehand, but the model was then changed after runs on closely related cycles, and a few weren't calculated. In rev-vdW-DF2 it grew the metal in 13 of 15 that did (7 if every adsorbate crowds every other, and 4 in RPBE), though two of those were only a Cu precursor's own decomposition. The count stayed at 13 until more of nitrogen's steps were added, which made it 14, but that came after these results had been seen, so the gain is no test. It grew the metal in just 2 of 12 more that had been set aside as poorer tests. It grew a conducting nitride in 2 of 10 that did, and only from 450 °C. Of 28 that gave an oxide, another nitride or nothing, it wrongly grew the conductor in 11 (4 with that crowding), and nothing in 14. With O₂ or O₃ as the only co-reactant, all 12 processes of Co, Cu, Ni and W really gave oxides, but it gave the metal in 7. It was off by a mean 122 K (23% of the absolute temperature; +89 K with its sign) in 11 lowest reported temperatures of growth, most of all on the nitrides, against 79 K for guessing their median. In 11 temperatures of decomposition, many only bounds and none on Cu or Ni, it was off by 264 K (51%; +264 K), or 135 K (26%; +84 K) with graphite, against 66 K. Those figures count as 650 °C the 2 that didn't grow below that, and the 7 that didn't decompose (1 with graphite)."], "members": [{"member": "Cu(P(CH3)3)(acac)", "note": "Any metal from the precursor by itself grows at this compound face's rates, though it would soon cover the face, so such growth may be false. As the precursor lands, a ligand already lets go of much of its hold on the metal, so its binding includes that, and its first barriers aren't those of the whole molecule. Whether a search finds such a form is partly chance, and can make similar precursors' binding differ by over 2 eV. The precursor's carbon has no sink in the model's main runs, so any that stays shuts the face, and limits the growth by assumption. A lack of deposition by the precursor alone, or a window's upper end, is therefore no sign that it's stable. In the other limit, if its carbon can also become graphite with no barrier, which may be too easy, the precursor alone still stops up to 650 °C in rev-vdW-DF2. Other residues, or fragments that don't reach bare C, can still shut the face, so that is no sign of stability either. Up to 400 °C the film is etched as CuI in only some functionals (350 to 400 °C in RPBE), so that may be their error. At 350 °C that gas's vapour pressure is about 1e-5 Pa in rev-vdW-DF2, 1e-9 Pa in r²SCAN+rVV10, 1e-6 Pa in optB88-vdW and 1e2 Pa in RPBE. Near or below the simulated amounts of Cu*, I* and O*, DFT's layers rebuild the face or react, so their saturation is unsure, and a real face may go on reacting.", "rev-vdW-DF2": 0.0, "r²SCAN+rVV10": 0.0, "optB88-vdW": 0.0, "RPBE": 0.0}, {"member": "Cu(P(CH3)3)Cp", "note": "As the precursor lands, a ligand already lets go of much of its hold on the metal, so its binding includes that, and its first barriers aren't those of the whole molecule. Whether a search finds such a form is partly chance, and can make similar precursors' binding differ by over 2 eV. The precursor's carbon has no sink in the model's main runs, so any that stays shuts the face, and limits the growth by assumption. A lack of deposition by the precursor alone, or a window's upper end, is therefore no sign that it's stable. In the other limit, if its carbon can also become graphite with no barrier, which may be too easy, the precursor alone first goes on depositing at 350 °C in rev-vdW-DF2. Only bare C atoms and chains become graphite, so any other fragments can jam the face, and delay that by over 100 K. At 50 to 100 °C in rev-vdW-DF2; 50 to 75 and 125 °C in optB88-vdW the cycles don't settle, but swing, and their mean is given. Such swings need the model's uniform layer, and may not be real. Up to 400 °C the film is etched as CuI in only some functionals (375 to 400 °C in RPBE), so that may be their error. At 375 °C that gas's vapour pressure is about 1e-5 Pa in rev-vdW-DF2, 1e-8 Pa in r²SCAN+rVV10, 1e-5 Pa in optB88-vdW and 1e2 Pa in RPBE. Near or below the simulated amounts of Cu* and I*, DFT's layers rebuild the face or react, so their saturation is unsure, and a real face may go on reacting.", "rev-vdW-DF2": 0.0, "r²SCAN+rVV10": 0.0, "optB88-vdW": 0.0, "RPBE": 0.0}, {"member": "Cu(acac)2", "note": "Any metal from the precursor by itself grows at this compound face's rates, though it would soon cover the face, so such growth may be false. As the precursor lands, a ligand already lets go of much of its hold on the metal, so its binding includes that, and its first barriers aren't those of the whole molecule. Whether a search finds such a form is partly chance, and can make similar precursors' binding differ by over 2 eV. The precursor's carbon has no sink in the model's main runs, so any that stays shuts the face, and limits the growth by assumption. A lack of deposition by the precursor alone, or a window's upper end, is therefore no sign that it's stable. In the other limit, if its carbon can also become graphite with no barrier, which may be too easy, the precursor alone still stops up to 650 °C in rev-vdW-DF2. Other residues, or fragments that don't reach bare C, can still shut the face, so that is no sign of stability either. At 50 °C in RPBE the cycles don't settle, but swing, and their mean is given. Such swings need the model's uniform layer, and may not be real. Up to 400 °C the film is etched as CuI in only some functionals (350 to 400 °C in RPBE), so that may be their error. At 350 °C that gas's vapour pressure is about 1e-5 Pa in rev-vdW-DF2, 1e-9 Pa in r²SCAN+rVV10, 1e-6 Pa in optB88-vdW and 1e2 Pa in RPBE. Near or below the simulated amounts of Cu*, I* and O*, DFT's layers rebuild the face or react, so their saturation is unsure, and a real face may go on reacting.", "rev-vdW-DF2": 0.0, "r²SCAN+rVV10": 0.0, "optB88-vdW": 0.0, "RPBE": 0.0}, {"member": "Cu(dmap)2", "note": "As the precursor lands, a ligand already lets go of much of its hold on the metal, so its binding includes that, and its first barriers aren't those of the whole molecule. Whether a search finds such a form is partly chance, and can make similar precursors' binding differ by over 2 eV. The precursor's carbon has no sink in the model's main runs, so any that stays shuts the face, and limits the growth by assumption. A lack of deposition by the precursor alone, or a window's upper end, is therefore no sign that it's stable. In the other limit, if its carbon can also become graphite with no barrier, which may be too easy, the precursor alone still stops up to 650 °C in rev-vdW-DF2. Other residues, or fragments that don't reach bare C, can still shut the face, so that is no sign of stability either. Up to 400 °C the film is etched as CuI in only some functionals (350 to 400 °C in RPBE), so that may be their error. At 350 °C that gas's vapour pressure is about 1e-5 Pa in rev-vdW-DF2, 1e-9 Pa in r²SCAN+rVV10, 1e-6 Pa in optB88-vdW and 1e2 Pa in RPBE. Near or below the simulated amounts of Cu*, dmap*, I* and O*, DFT's layers rebuild the face or react, so their saturation is unsure, and a real face may go on reacting.", "rev-vdW-DF2": 0.0, "r²SCAN+rVV10": 0.0, "optB88-vdW": 0.0, "RPBE": 0.0}, {"member": "Cu(hfac)(cod)", "note": "As the precursor lands, a ligand already lets go of much of its hold on the metal, so its binding includes that, and its first barriers aren't those of the whole molecule. Whether a search finds such a form is partly chance, and can make similar precursors' binding differ by over 2 eV. The precursor's carbon has no sink in the model's main runs, so any that stays shuts the face, and limits the growth by assumption. A lack of deposition by the precursor alone, or a window's upper end, is therefore no sign that it's stable. In the other limit, if its carbon can also become graphite with no barrier, which may be too easy, the precursor alone still stops up to 650 °C in rev-vdW-DF2. Other residues, or fragments that don't reach bare C, can still shut the face, so that is no sign of stability either. Up to 400 °C the film is etched as CuI in only some functionals (350 to 400 °C in RPBE), so that may be their error. At 350 °C that gas's vapour pressure is about 1e-5 Pa in rev-vdW-DF2, 1e-9 Pa in r²SCAN+rVV10, 1e-6 Pa in optB88-vdW and 1e2 Pa in RPBE. Near or below the simulated amounts of Cu*, F*, I* and O*, DFT's layers rebuild the face or react, so their saturation is unsure, and a real face may go on reacting.", "rev-vdW-DF2": 0.0, "r²SCAN+rVV10": 0.0, "optB88-vdW": 0.0, "RPBE": 0.0}, {"member": "Cu(hfac)(vtms)", "note": "As the precursor lands, a ligand already lets go of much of its hold on the metal, so its binding includes that, and its first barriers aren't those of the whole molecule. Whether a search finds such a form is partly chance, and can make similar precursors' binding differ by over 2 eV. The precursor's carbon has no sink in the model's main runs, so any that stays shuts the face, and limits the growth by assumption. A lack of deposition by the precursor alone, or a window's upper end, is therefore no sign that it's stable. In the other limit, if its carbon can also become graphite with no barrier, which may be too easy, the precursor alone still stops up to 650 °C in rev-vdW-DF2. Other residues, or fragments that don't reach bare C, can still shut the face, so that is no sign of stability either. Up to 400 °C the film is etched as CuI in only some functionals (350 to 400 °C in RPBE), so that may be their error. At 350 °C that gas's vapour pressure is about 1e-5 Pa in rev-vdW-DF2, 1e-9 Pa in r²SCAN+rVV10, 1e-6 Pa in optB88-vdW and 1e2 Pa in RPBE. Near or below the simulated amounts of Cu*, F*, I* and O*, DFT's layers rebuild the face or react, so their saturation is unsure, and a real face may go on reacting.", "rev-vdW-DF2": 0.0, "r²SCAN+rVV10": 0.0, "optB88-vdW": 0.0, "RPBE": 0.0}, {"member": "Cu(hfac)2", "note": "As the precursor lands, a ligand already lets go of much of its hold on the metal, so its binding includes that, and its first barriers aren't those of the whole molecule. Whether a search finds such a form is partly chance, and can make similar precursors' binding differ by over 2 eV. The precursor's carbon has no sink in the model's main runs, so any that stays shuts the face, and limits the growth by assumption. A lack of deposition by the precursor alone, or a window's upper end, is therefore no sign that it's stable. In the other limit, if its carbon can also become graphite with no barrier, which may be too easy, the precursor alone still stops up to 650 °C in rev-vdW-DF2. Other residues, or fragments that don't reach bare C, can still shut the face, so that is no sign of stability either. Up to 400 °C the film is etched as CuI in only some functionals (350 to 400 °C in RPBE), so that may be their error. At 350 °C that gas's vapour pressure is about 1e-5 Pa in rev-vdW-DF2, 1e-9 Pa in r²SCAN+rVV10, 1e-6 Pa in optB88-vdW and 1e2 Pa in RPBE. Near or below the simulated amounts of Cu*, F*, I* and O*, DFT's layers rebuild the face or react, so their saturation is unsure, and a real face may go on reacting.", "rev-vdW-DF2": 0.0, "r²SCAN+rVV10": 0.0, "optB88-vdW": 0.0, "RPBE": 0.0}, {"member": "[Cu(Me-amd)]2", "note": "Any metal from the precursor by itself grows at this compound face's rates, though it would soon cover the face, so such growth may be false. As the precursor lands, a ligand already lets go of much of its hold on the metal, so its binding includes that, and its first barriers aren't those of the whole molecule. Whether a search finds such a form is partly chance, and can make similar precursors' binding differ by over 2 eV. The precursor's carbon has no sink in the model's main runs, so any that stays shuts the face, and limits the growth by assumption. A lack of deposition by the precursor alone, or a window's upper end, is therefore no sign that it's stable. In the other limit, if its carbon can also become graphite with no barrier, which may be too easy, the precursor alone first goes on depositing at 400 °C in rev-vdW-DF2. Only bare C atoms and chains become graphite, so any other fragments can jam the face, and delay that by over 100 K. Growth counts as self-limited at 325 °C in RPBE, though it's unlimited at a lower temperature. Only thresholds tell the two apart, so it may still rise in step with the dose. Up to 400 °C the film is etched as CuI in only some functionals (375 to 400 °C in RPBE), so that may be their error. At 375 °C that gas's vapour pressure is about 1e-5 Pa in rev-vdW-DF2, 1e-8 Pa in r²SCAN+rVV10, 1e-5 Pa in optB88-vdW and 1e2 Pa in RPBE. Near or below the simulated amounts of Cu*, Me-amd*, C*, I* and N*, DFT's layers rebuild the face or react, so their saturation is unsure, and a real face may go on reacting.", "rev-vdW-DF2": 0.0, "r²SCAN+rVV10": 0.0, "optB88-vdW": 0.0, "RPBE": 0.0}, {"member": "[Cu(iPr-amd)]2", "note": "Any metal from the precursor by itself grows at this compound face's rates, though it would soon cover the face, so such growth may be false. At 325 °C in r²SCAN+rVV10 the deposit rises in step with the precursor's dose, though the precursor alone deposits almost nothing. That run has only the shared steps, and may crowd the precursor's own O, N or Si differently, so either result may be false. As the precursor lands, a ligand already lets go of much of its hold on the metal, so its binding includes that, and its first barriers aren't those of the whole molecule. Whether a search finds such a form is partly chance, and can make similar precursors' binding differ by over 2 eV. The precursor's carbon has no sink in the model's main runs, so any that stays shuts the face, and limits the growth by assumption. A lack of deposition by the precursor alone, or a window's upper end, is therefore no sign that it's stable. In the other limit, if its carbon can also become graphite with no barrier, which may be too easy, the precursor alone first goes on depositing at 400 °C in rev-vdW-DF2. Only bare C atoms and chains become graphite, so any other fragments can jam the face, and delay that by over 100 K. Growth counts as self-limited at 250 to 300 °C in r²SCAN+rVV10, though it's unlimited at a lower temperature. Only thresholds tell the two apart, so it may still rise in step with the dose. At 50 to 75 °C in rev-vdW-DF2 the cycles don't settle, but swing, and their mean is given. Such swings need the model's uniform layer, and may not be real. Up to 400 °C the film is etched as CuI in only some functionals (350 to 400 °C in RPBE), so that may be their error. At 350 °C that gas's vapour pressure is about 1e-5 Pa in rev-vdW-DF2, 1e-9 Pa in r²SCAN+rVV10, 1e-6 Pa in optB88-vdW and 1e2 Pa in RPBE. Near or below the simulated amounts of Cu*, C*, I* and N*, DFT's layers rebuild the face or react, so their saturation is unsure, and a real face may go on reacting.", "rev-vdW-DF2": 0.0, "r²SCAN+rVV10": 0.0, "optB88-vdW": 0.0, "RPBE": 0.0}, {"member": "[CuCl]3", "note": "For this halide the functionals may err downhill. rev-vdW-DF2's enthalpy of 1/4 [CuCl]4(g) → Cu(s) + 1/2 Cl2(g) at 25 °C is 0.72 eV, 28% under ωB97M-V's 1.00 (which uses the metal's measured sublimation), and optB88-vdW's is near it. So their growth, above all by the precursor alone, may be false or begin too cold. Any metal from the precursor by itself grows at this compound face's rates, though it would soon cover the face, so such growth may be false. In rev-vdW-DF2 CuCl's dose is over 10,000 times its vapour pressure at 50 °C, so it would probably just condense there. The model doesn't let it, so any growth there may be false. At 375 to 400 °C in RPBE the cycles don't settle, but swing, and their mean is given. Such swings need the model's uniform layer, and may not be real. Up to 400 °C the film is etched as CuI in only some functionals (400 °C in RPBE), so that may be their error. At 400 °C that gas's vapour pressure is about 1e-4 Pa in rev-vdW-DF2, 1e-7 Pa in r²SCAN+rVV10, 1e-4 Pa in optB88-vdW and 1e2 Pa in RPBE. Near or below the simulated amounts of Cu*, Cl* and I*, DFT's layers rebuild the face or react, so their saturation is unsure, and a real face may go on reacting.", "rev-vdW-DF2": 0.0, "r²SCAN+rVV10": 0.0, "optB88-vdW": 0.0, "RPBE": 0.0}, {"member": "[CuI]3", "note": "For this halide the functionals may err downhill. rev-vdW-DF2's enthalpy of 1/4 [CuI]4(g) → Cu(s) + 1/2 I2(g) at 25 °C is 0.16 eV, 62% under ωB97M-V's 0.42 (which uses the metal's measured sublimation), and optB88-vdW's is near it. So their growth, above all by the precursor alone, may be false or begin too cold. Any metal from the precursor by itself grows at this compound face's rates, though it would soon cover the face, so such growth may be false. In rev-vdW-DF2 CuI's dose is over 10,000 times its vapour pressure at 50 to 175 °C, so it would probably just condense there. The model doesn't let it, so any growth there may be false. Near or below the simulated amounts of Cu* and I*, DFT's layers rebuild the face or react, so their saturation is unsure, and a real face may go on reacting.", "rev-vdW-DF2": 0.0, "r²SCAN+rVV10": 0.0, "optB88-vdW": 0.0, "RPBE": 0.0}], "agreement": {"margin": 25.0, "all methods but RPBE": {"on_each_member's_sign": {"agree": 0, "disagree": 0, "too_close_to_tell": 11}, "on_each_pair's_order": {"agree": 0, "disagree": 0, "too_close_to_tell": 55}}, "all methods": {"on_each_member's_sign": {"agree": 0, "disagree": 0, "too_close_to_tell": 11}, "on_each_pair's_order": {"agree": 0, "disagree": 0, "too_close_to_tell": 55}}, "r²SCAN+rVV10 against rev-vdW-DF2": {"on_each_member's_sign": {"agree": 0, "disagree": 0, "too_close_to_tell": 11}, "on_each_pair's_order": {"agree": 0, "disagree": 0, "too_close_to_tell": 55}, "mean_difference": 0.0, "mean_absolute_difference_as_percent_of_the_mean_size": null, "mean_absolute_difference_in_changes_between_members_as_percent_of_their_mean_size": null}, "optB88-vdW against rev-vdW-DF2": {"on_each_member's_sign": {"agree": 0, "disagree": 0, "too_close_to_tell": 11}, "on_each_pair's_order": {"agree": 0, "disagree": 0, "too_close_to_tell": 55}, "mean_difference": 0.0, "mean_absolute_difference_as_percent_of_the_mean_size": null, "mean_absolute_difference_in_changes_between_members_as_percent_of_their_mean_size": null}, "RPBE against rev-vdW-DF2": {"on_each_member's_sign": {"agree": 0, "disagree": 0, "too_close_to_tell": 11}, "on_each_pair's_order": {"agree": 0, "disagree": 0, "too_close_to_tell": 55}, "mean_difference": 0.0, "mean_absolute_difference_as_percent_of_the_mean_size": null, "mean_absolute_difference_in_changes_between_members_as_percent_of_their_mean_size": null}}}]}